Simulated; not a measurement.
{"series": "Diffusion of F as an interstitial along grain boundaries of TiSi2 (C54)", "what_changes": "the boundary", "about": "These values are gathered from the members' own records, and the series may have further members that aren't given here. A pair of members is compared in the methods that have both. The methods disagree on it if two put it in opposite orders, each by more than any stated margin, and it's otherwise too close to tell if one is within that margin. Signs are counted likewise. A percentage is null where the mean size is within the margin. Agreement between methods doesn't show that they're right.", "quantities": [{"quantity": "migration barrier in the easiest direction, in eV", "methods_and_checks": ["r²SCAN forms and saddles in the DFT code, from a learned potential's search, with the other methods as single points on those structures, scaled to their own lattices. They're at 0 K, with one defect in a small periodic cell. Each migration barrier counts from the lowest state in its own cell, so a boundary that binds the mover can have a higher one than the crystal and still carry more. A migration barrier leaves out the cost of forming the defect. Antisites weren't sought beside a guest, while one of the host's own defects stands for any small group that was found with that atom less or more. Too few measurements could be compared to pass or fail our migration barriers in conducting compounds. The mean error of r²SCAN was 1.56 eV for 3 loosely measured activation energies of guests in films of TiN (205% of their size, with all of ours too high). Such measurements disagree widely, and a film may have open gaps between its grains."], "members": [{"member": "(011) twin boundary", "r²SCAN": 1.21, "PBEsol": 1.21, "RPBE": 1.1}, {"member": "(101) twin boundary", "r²SCAN": 0.87, "PBEsol": 0.76, "RPBE": 0.7}, {"member": "(131) twin boundary", "r²SCAN": 1.07, "PBEsol": 1.08, "RPBE": 0.93}, {"member": "(113) twin boundary", "note": "For F as an interstitial, at the boundary: its lowest form also has Si of the clean cell over 0.7 Å from any site, as when the guest pushes an atom aside or takes its place.", "r²SCAN": 1.56, "PBEsol": 1.46, "RPBE": 1.39}], "agreement": {"margin": 0.05, "all methods": {"on_each_member's_sign": {"agree": 4, "disagree": 0}, "on_each_pair's_order": {"agree": 6, "disagree": 0}}, "PBEsol against r²SCAN": {"on_each_member's_sign": {"agree": 4, "disagree": 0}, "on_each_pair's_order": {"agree": 6, "disagree": 0}, "mean_difference": -0.05, "mean_absolute_difference_as_percent_of_the_mean_size": 4.7, "mean_absolute_difference_in_changes_between_members_as_percent_of_their_mean_size": 20.8}, "RPBE against r²SCAN": {"on_each_member's_sign": {"agree": 4, "disagree": 0}, "on_each_pair's_order": {"agree": 6, "disagree": 0}, "mean_difference": -0.148, "mean_absolute_difference_as_percent_of_the_mean_size": 12.5, "mean_absolute_difference_in_changes_between_members_as_percent_of_their_mean_size": 9.5}}}, {"quantity": "segregation energy of the lowest state, in eV (negative where it's bound)", "methods_and_checks": ["r²SCAN forms and saddles in the DFT code, from a learned potential's search, with the other methods as single points on those structures, scaled to their own lattices. They're at 0 K, with one defect in a small periodic cell. Each migration barrier counts from the lowest state in its own cell, so a boundary that binds the mover can have a higher one than the crystal and still carry more. A migration barrier leaves out the cost of forming the defect. Antisites weren't sought beside a guest, while one of the host's own defects stands for any small group that was found with that atom less or more. Too few measurements could be compared to pass or fail our migration barriers in conducting compounds. The mean error of r²SCAN was 1.56 eV for 3 loosely measured activation energies of guests in films of TiN (205% of their size, with all of ours too high). Such measurements disagree widely, and a film may have open gaps between its grains."], "members": [{"member": "(011) twin boundary", "note": "For F as an interstitial, in the perfect crystal: its lowest form also has Si of the clean cell over 0.7 Å from any site, as when the guest pushes an atom aside or takes its place.", "r²SCAN": -1.11, "PBEsol": -1.19, "RPBE": -1.1}, {"member": "(101) twin boundary", "note": "For F as an interstitial, in the perfect crystal: its lowest form also has Si of the clean cell over 0.7 Å from any site, as when the guest pushes an atom aside or takes its place.", "r²SCAN": -0.33, "PBEsol": -0.25, "RPBE": -0.29}, {"member": "(131) twin boundary", "note": "For F as an interstitial, in the perfect crystal: its lowest form also has Si of the clean cell over 0.7 Å from any site, as when the guest pushes an atom aside or takes its place.", "r²SCAN": -1.01, "PBEsol": -1.04, "RPBE": -0.97}, {"member": "(113) twin boundary", "note": "For F as an interstitial, at the boundary: its lowest form also has Si of the clean cell over 0.7 Å from any site, as when the guest pushes an atom aside or takes its place. For F as an interstitial, in the perfect crystal: its lowest form also has Si of the clean cell over 0.7 Å from any site, as when the guest pushes an atom aside or takes its place.", "r²SCAN": -2.58, "PBEsol": -2.31, "RPBE": -2.37}], "agreement": {"margin": 0.05, "all methods": {"on_each_member's_sign": {"agree": 4, "disagree": 0}, "on_each_pair's_order": {"agree": 6, "disagree": 0}}, "PBEsol against r²SCAN": {"on_each_member's_sign": {"agree": 4, "disagree": 0}, "on_each_pair's_order": {"agree": 6, "disagree": 0}, "mean_difference": 0.06, "mean_absolute_difference_as_percent_of_the_mean_size": 9.1, "mean_absolute_difference_in_changes_between_members_as_percent_of_their_mean_size": 16.9}, "RPBE against r²SCAN": {"on_each_member's_sign": {"agree": 4, "disagree": 0}, "on_each_pair's_order": {"agree": 6, "disagree": 0}, "mean_difference": 0.075, "mean_absolute_difference_as_percent_of_the_mean_size": 6.0, "mean_absolute_difference_in_changes_between_members_as_percent_of_their_mean_size": 8.8}}}, {"quantity": "migration barrier in the easiest direction less the perfect crystal's, in eV", "methods_and_checks": ["r²SCAN forms and saddles in the DFT code, from a learned potential's search, with the other methods as single points on those structures, scaled to their own lattices. They're at 0 K, with one defect in a small periodic cell. Each migration barrier counts from the lowest state in its own cell, so a boundary that binds the mover can have a higher one than the crystal and still carry more. A migration barrier leaves out the cost of forming the defect. Antisites weren't sought beside a guest, while one of the host's own defects stands for any small group that was found with that atom less or more. Too few measurements could be compared to pass or fail our migration barriers in conducting compounds. The mean error of r²SCAN was 1.56 eV for 3 loosely measured activation energies of guests in films of TiN (205% of their size, with all of ours too high). Such measurements disagree widely, and a film may have open gaps between its grains."], "members": [{"member": "(011) twin boundary", "note": "For F as an interstitial, in the perfect crystal: its lowest form also has Si of the clean cell over 0.7 Å from any site, as when the guest pushes an atom aside or takes its place.", "r²SCAN": 0.87, "PBEsol": 0.92, "RPBE": 0.83}, {"member": "(101) twin boundary", "note": "For F as an interstitial, in the perfect crystal: its lowest form also has Si of the clean cell over 0.7 Å from any site, as when the guest pushes an atom aside or takes its place.", "r²SCAN": 0.53, "PBEsol": 0.47, "RPBE": 0.43}, {"member": "(131) twin boundary", "note": "For F as an interstitial, in the perfect crystal: its lowest form also has Si of the clean cell over 0.7 Å from any site, as when the guest pushes an atom aside or takes its place.", "r²SCAN": 0.73, "PBEsol": 0.8, "RPBE": 0.67}, {"member": "(113) twin boundary", "note": "For F as an interstitial, at the boundary: its lowest form also has Si of the clean cell over 0.7 Å from any site, as when the guest pushes an atom aside or takes its place. For F as an interstitial, in the perfect crystal: its lowest form also has Si of the clean cell over 0.7 Å from any site, as when the guest pushes an atom aside or takes its place.", "r²SCAN": 1.22, "PBEsol": 1.17, "RPBE": 1.12}], "agreement": {"margin": 0.05, "all methods": {"on_each_member's_sign": {"agree": 4, "disagree": 0}, "on_each_pair's_order": {"agree": 6, "disagree": 0}}, "PBEsol against r²SCAN": {"on_each_member's_sign": {"agree": 4, "disagree": 0}, "on_each_pair's_order": {"agree": 6, "disagree": 0}, "mean_difference": 0.0025, "mean_absolute_difference_as_percent_of_the_mean_size": 6.9, "mean_absolute_difference_in_changes_between_members_as_percent_of_their_mean_size": 22.2}, "RPBE against r²SCAN": {"on_each_member's_sign": {"agree": 4, "disagree": 0}, "on_each_pair's_order": {"agree": 6, "disagree": 0}, "mean_difference": -0.075, "mean_absolute_difference_as_percent_of_the_mean_size": 9.0, "mean_absolute_difference_in_changes_between_members_as_percent_of_their_mean_size": 10.0}}}, {"quantity": "activation energy of that mover's dilute flux in the easiest direction less the perfect crystal's, in eV (with the segregation energy counted)", "methods_and_checks": ["r²SCAN forms and saddles in the DFT code, from a learned potential's search, with the other methods as single points on those structures, scaled to their own lattices. They're at 0 K, with one defect in a small periodic cell. Each migration barrier counts from the lowest state in its own cell, so a boundary that binds the mover can have a higher one than the crystal and still carry more. A migration barrier leaves out the cost of forming the defect. Antisites weren't sought beside a guest, while one of the host's own defects stands for any small group that was found with that atom less or more. Too few measurements could be compared to pass or fail our migration barriers in conducting compounds. The mean error of r²SCAN was 1.56 eV for 3 loosely measured activation energies of guests in films of TiN (205% of their size, with all of ours too high). Such measurements disagree widely, and a film may have open gaps between its grains."], "members": [{"member": "(011) twin boundary", "note": "For F as an interstitial, in the perfect crystal: its lowest form also has Si of the clean cell over 0.7 Å from any site, as when the guest pushes an atom aside or takes its place.", "r²SCAN": -0.24, "PBEsol": -0.27, "RPBE": -0.27}, {"member": "(101) twin boundary", "note": "For F as an interstitial, in the perfect crystal: its lowest form also has Si of the clean cell over 0.7 Å from any site, as when the guest pushes an atom aside or takes its place.", "r²SCAN": 0.2, "PBEsol": 0.22, "RPBE": 0.14}, {"member": "(131) twin boundary", "note": "For F as an interstitial, in the perfect crystal: its lowest form also has Si of the clean cell over 0.7 Å from any site, as when the guest pushes an atom aside or takes its place.", "r²SCAN": -0.28, "PBEsol": -0.25, "RPBE": -0.3}, {"member": "(113) twin boundary", "note": "For F as an interstitial, at the boundary: its lowest form also has Si of the clean cell over 0.7 Å from any site, as when the guest pushes an atom aside or takes its place. For F as an interstitial, in the perfect crystal: its lowest form also has Si of the clean cell over 0.7 Å from any site, as when the guest pushes an atom aside or takes its place.", "r²SCAN": -1.36, "PBEsol": -1.14, "RPBE": -1.25}], "agreement": {"margin": 0.05, "all methods": {"on_each_member's_sign": {"agree": 4, "disagree": 0}, "on_each_pair's_order": {"agree": 5, "disagree": 0, "too_close_to_tell": 1}}, "PBEsol against r²SCAN": {"on_each_member's_sign": {"agree": 4, "disagree": 0}, "on_each_pair's_order": {"agree": 5, "disagree": 0, "too_close_to_tell": 1}, "mean_difference": 0.06, "mean_absolute_difference_as_percent_of_the_mean_size": 14.4, "mean_absolute_difference_in_changes_between_members_as_percent_of_their_mean_size": 16.1}, "RPBE against r²SCAN": {"on_each_member's_sign": {"agree": 4, "disagree": 0}, "on_each_pair's_order": {"agree": 5, "disagree": 0, "too_close_to_tell": 1}, "mean_difference": 0.0, "mean_absolute_difference_as_percent_of_the_mean_size": 10.6, "mean_absolute_difference_in_changes_between_members_as_percent_of_their_mean_size": 11.0}}}]}